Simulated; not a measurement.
{"formula": "PdSiSb", "space_group": "P2_1/c", "property": "plasma frequency and Fermi velocity", "method": {"name": "r²SCAN", "program": "The DFT code and BoltzTraP2 26.3.1", "known_error": "In our tests on 28 metals, its plasma frequencies missed the measured ones by 13% in the median and were mostly too high, most of all in the magnets Fe and FeSn, at 1.7 and 2.6 times the measured."}, "notes": ["BoltzTraP2 interpolated the bands from 1816 irreducible k-points. The sums over the Fermi surface are at 300 K, without spin–orbit coupling. The plasma frequency is Drude's, unscreened. All electrons are taken to have one mean free path λ, which isn't calculated. Correlations that make electrons heavier are left out."], "caution": "The crystal's structure or ground state is in some doubt; see the notes after the results.", "structure": {"cell": {"a": 6.594, "b": 6.392, "c": 6.468, "beta": 120.42}, "sites": [["Pd", "4e", 0.2138, 0.0137, -0.0046], ["Si", "4e", 0.1528, 0.1406, 0.3169], ["Sb", "4e", 0.3371, 0.6219, 0.1787]], "relaxed_in": "r²SCAN", "starting_structure": "a guess, made by putting other elements into a known structure and scaling its cell"}, "values": {"plasma_frequency_eV": 1.52, "rms_fermi_velocity_1e5_m_per_s": 5.09, "resistivity_times_mean_free_path_1e-16_ohm_m2": 116, "lowest_plasma_frequency_eV": 1.45, "highest_plasma_frequency_eV": 1.62, "resistivity_times_mean_free_path_along_best_axis_1e-16_ohm_m2": 98.5, "resistivity_times_mean_free_path_along_worst_axis_1e-16_ohm_m2": 133}, "ground_state": {"method": "r²SCAN", "program": "dft", "energy_above_hull_meV_per_atom": 90, "magnetic_order": "none"}, "notes_on_the_results": {"notes": ["The plasma frequency is 1.62 eV at 7° from [10−1], 1.48 along b and 1.45 at 5° from [101], with a root mean square of 1.52. On their own k-mesh, these sums have 0.067 states per eV and atom at the Fermi level.", "The resistivity times λ is 98.5 × 10⁻¹⁶ Ω m² at 7° from [10−1], 122 along b and 133 at 8° from [101], with a harmonic mean of 116.", "The remaining notes are on the crystal's structure and ground state.", "Another structure of this formula, one built by analogy with a form of PtSiSb, in space group Pbca, lies 13 meV per atom below the crystal."]}, "run_times": {"this_property": ["r²SCAN single point with band energies, 8 runs (12 atoms, 180 k-points): from 13 s (bands at 96 k-points) to 65 s (bands at 908 k-points) on 16 vCPUs (Intel Xeon), summing to 5.2 min.", "BoltzTraP2, band interpolation and Boltzmann transport, 4 runs (12 atoms): from 5 s (4 bands, 96 irreducible k-points) to 17 s (6 bands, 1,816 irreducible k-points) on 4 vCPUs (AMD EPYC), summing to 32 s.", "Together these used 85 vCPU-minutes."]}}